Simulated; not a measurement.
{"material": "Pm-3m ZrIr₃(111) on P6₃/mmc WSe₂(0001)", "family": "metals on semiconductors and insulators", "design": {"substrate": "WSe2", "film": "ZrIr3", "fit": 1}, "method": "One abrupt interface between two stoichiometric slabs in vacuum, at 0 K, with the film strained to the substrate. Indices are on the axes of each space group's standard setting. Each crystal was relaxed beforehand in r²SCAN+rVV10 in VASP. The learned potential PET-MAD ranked its faces and endings, and with D3 chose the arrangement, and but for magnetic metals and some other magnets set the film's thinning and inner displacements and each slab's far face, which DFT holds as they are. r²SCAN+rVV10 in our DFT code (PAW, 480 eV, dipole correction) relaxed up to 6 Å on each side of the interface, and the same atoms of each slab alone, for up to three pairs of endings. The values are those of the pair with the highest work of separation less the cost of its two cuts, which is the potential's less what the bare slabs gain in DFT. Band edges are those of the unstrained bulk crystals in HSE06, plus any spin–orbit shift from r²SCAN in VASP, lined up by the atoms' potentials in each slab's middle, and followed to the interface along any field there.", "check_against_measurements": {"summary": "The barriers were compared with published measurements on 249 pairs, whatever face was measured and with a pair's two barriers related by its measured gap, and were 0.45 eV off for electrons and 0.53 for holes (root mean square), with the largest misses on wide gaps. Their differences between two substrates under one metal beat predicting none, though for electrons only narrowly without the gaps of over 5 eV, but those between two metals on one substrate didn't: they were 0.44 eV off against 0.38, though 70% of those measured at 0.2 eV or more had the right sign. The works were compared with those of 62 pairs, mostly from liquid drops on ceramics or glass and then raised by 28% (the median by which the solid metals' calculated surface energies exceed their liquids' measured surface tensions), and were 0.76 J/m² too high on average, most of all on nitrides, SiC and diamond, and their differences were worse than predicting none (1.04 against 0.54 J/m²). The dipole is unchecked. Where two metals' barriers were calculated to differ by 0.65 eV or more, the measured difference was typically a third of that, so a ranking of metals is the calculation's, and may not hold in real contacts. The 25 electron barriers that were calculated at 0.6 eV or less, with 1.5 eV or more for holes, were 0.5 eV too low on average. About a fifth of the library was added after this comparison: most of its magnets, ordered alloys and semimetals, every crystal of over 24 atoms, and those with Pr, Nd or a noble gas. Eleven electron barriers with those metals, seven of them Cr's, were then 0.77 eV off, or 0.43 without Cr on BN, which was 2.2 eV too low. Three more were stopped unfinished.", "properties": {"electron barrier": {"bar": "missed, with an error in a change of substrate of 0.63 eV, against a bar of 0.40 and 1.31 for predicting no change", "least_change_taken_as_resolved": "0.65 eV"}, "hole barrier": {"bar": "missed, with an error in a change of substrate of 0.80 eV, against a bar of 0.40 and 1.71 for predicting no change", "least_change_taken_as_resolved": "0.8 eV"}}, "failed": {"a barrier's change between two metals on one substrate": "an error of 0.44 eV, against a bar of 0.40 and 0.38 for predicting no change", "work of separation": "an error in a change of 1.04 J/m², against a bar of 0.45 and 0.54 for predicting no change"}}, "known_limit": "Against measurements of liquid metals on crystals with a gap, this method's works of separation did worse than predicting no change. They are those of ideal, clean faces, and can be many times the measured ones, above all on diamond, SiC and nitrides.", "warnings": ["Nothing tests how far the two crystals would react in time, or whether this interface could be grown. Other faces, endings or oxygen contents can give very different values."], "caution": "Some of these results are doubtful; see the notes after them.", "substrate": {"formula": "WSe2", "space_group": "P6_3/mmc", "lattice_lengths_A": [3.299, 3.299, 13.083], "face": "(0001)", "cells_in_the_ending": 1, "outer_planes_before_relaxing": "Se, W at 1.7 Å", "on_the_relaxed_bare_face": "each element's outermost atom lies at a depth of 0.0 Å for Se and 1.7 Å for W", "hse06_gap_eV": 1.42, "r2scan_rvv10_gap_without_spin_orbit_coupling_eV": 1.12, "spin_orbit_coupling_included": true, "bare_ionisation_energy_eV": 5.12, "bare_electron_affinity_eV": 3.7}, "film": {"formula": "ZrIr3", "space_group": "Pm-3m", "lattice_lengths_A": [3.943, 3.943, 3.943], "face": "(111)", "cells_in_the_ending": 1, "outer_planes_before_relaxing": "ZrIr₃, ZrIr₃ at 2.3 Å", "on_the_relaxed_bare_face": "each element's outermost atom lies at a depth of 0.0 Å for Zr and 0.1 Å for Ir", "note": "The lattice lengths are the unstrained crystal's, and the bare levels the strained film's.", "bare_work_function_eV": 4.71}, "fit": "1 cell of ZrIr₃(111) on 3 of WSe₂(0001), with [1-10] along [1-100], in 28.3 Å² and 60 atoms; the film is strained by +2.5% and +2.5% in the plane and −1.0% along its normal", "values": {"electron_barrier_eV": 0.4, "hole_barrier_eV": 1.01, "work_of_separation_J_per_m2": 1.55, "shortest_distance_across_A": 2.49, "interface_dipole_eV": 0.6}, "standard_errors": {}, "definitions": {"electron_barrier_eV": "The substrate's conduction edge less the Fermi level.", "hole_barrier_eV": "The Fermi level less the substrate's valence edge.", "work_of_separation_J_per_m2": "The energy to part the interface into two relaxed slabs, with the film still strained.", "shortest_distance_across_A": "The shortest distance between an atom of the substrate and one of the film.", "interface_dipole_eV": "How far joining raises the film's levels against the substrate's, from where a common vacuum level puts them."}, "search": ["the learned potential PET-MAD, with D3's dispersion, relaxed 32 placings, and has a work of separation of 1.94 J/m² for this one", "WSe₂ ends, before relaxing and in one cell of its face, in Se, W at 1.7 Å", "ZrIr₃ ends, before relaxing and in one cell of its face, in ZrIr₃, ZrIr₃ at 2.3 Å"], "other_endings": [], "bonding": "shortest distance across 2.49 Å (Ir–Se, the film's atom first); contacts within 1.17 times their covalent radii and 0.7 Å of both atoms' shortest: Ir–Se 10.6 per nm² at 2.49–2.50 Å, Zr–Se 10.6 per nm² at 3.07–3.08 Å", "structure": {"cell_A": [[0.0, 5.715, 0.0], [-4.949, -2.857, 0.0], [0.0, 0.0, 50.4]], "symbols": "Se W Se Se W Se Se W Se Se W Se Se W Se Se W Se Se W Se Se W Se Se W Se Se W Se Se W Se Se W Se Zr Ir Ir Ir Zr Ir Ir Ir Zr Ir Ir Ir Zr Ir Ir Ir Zr Ir Ir Ir Zr Ir Ir Ir", "substrate_atoms": 36, "positions_from_the_learned_potential_A": [[-1.64, 0.95, 6.92], [-3.3, 1.9, 8.58], [-1.65, 0.95, 10.24], [-3.3, 1.9, 13.56], [-1.65, 0.95, 15.22], [-3.3, 1.9, 16.89], [-1.65, 0.95, 20.1], [-3.3, 1.9, 21.76], [-1.65, 0.95, 23.43], [-4.92, 2.84, 26.62], [-3.29, 1.89, 28.34], [-0.07, 0.03, 29.95], [-3.29, 3.8, 6.92], [-4.95, -0.96, 8.58], [-3.3, 3.8, 10.24], [-0.0, 1.9, 13.56], [-3.3, -1.9, 15.22], [-0.0, 1.9, 16.89], [-3.3, -1.9, 20.1], [-0.0, 1.9, 21.76], [-3.3, -1.9, 23.43], [-1.66, 2.83, 26.62], [-4.94, -0.96, 28.27], [-1.57, 2.9, 29.95], [-4.94, 0.95, 6.92], [-1.65, 4.76, 8.58], [-4.95, 0.95, 10.24], [-1.65, 4.76, 13.56], [-0.0, 3.81, 15.22], [-1.65, 4.76, 16.89], [-0.0, 3.81, 20.1], [-1.65, 4.76, 21.76], [-0.0, 3.81, 23.43], [-3.29, 0.01, 26.62], [-1.64, 4.75, 28.26], [-3.28, -0.1, 29.95], [-4.94, -0.97, 43.47], [-2.47, 0.47, 43.48], [-2.46, 3.32, 43.48], [-4.94, 1.88, 43.48], [-1.65, 4.75, 41.32], [-4.12, 3.33, 41.3], [-4.12, 0.45, 41.3], [-1.63, 1.89, 41.3], [-3.29, 1.89, 39.04], [-0.82, 3.32, 39.04], [-0.82, 0.46, 39.04], [-3.29, -0.97, 39.04], [-4.94, -0.97, 36.8], [-2.47, 0.46, 36.79], [-2.47, 3.32, 36.79], [-4.94, 1.89, 36.79], [-1.64, 4.75, 34.54], [-4.09, 3.31, 34.51], [-4.13, 0.49, 34.52], [-1.66, 1.87, 34.51], [-3.29, 1.89, 32.32], [-0.84, 3.27, 32.35], [-0.76, 0.47, 32.35], [-3.33, -0.93, 32.35]], "relaxed_positions_A": [[-1.64, 0.95, 6.92], [-3.3, 1.9, 8.58], [-1.65, 0.95, 10.24], [-3.3, 1.9, 13.56], [-1.65, 0.95, 15.22], [-3.3, 1.9, 16.89], [-1.65, 0.95, 20.1], [-3.3, 1.9, 21.76], [-1.65, 0.95, 23.43], [-4.9, 2.83, 26.68], [-3.28, 1.89, 28.4], [-0.08, 0.03, 30.02], [-3.29, 3.8, 6.92], [-4.95, -0.96, 8.58], [-3.3, 3.8, 10.24], [0.0, 1.9, 13.56], [-3.3, -1.9, 15.22], [0.0, 1.9, 16.89], [-3.3, -1.9, 20.1], [0.0, 1.9, 21.76], [-3.3, -1.9, 23.43], [-1.66, 2.82, 26.68], [-4.93, -0.97, 28.31], [-1.55, 2.9, 30.02], [-4.94, 0.95, 6.92], [-1.65, 4.76, 8.58], [-4.95, 0.95, 10.24], [-1.65, 4.76, 13.56], [0.0, 3.81, 15.22], [-1.65, 4.76, 16.89], [0.0, 3.81, 20.1], [-1.65, 4.76, 21.76], [0.0, 3.81, 23.43], [-3.29, 0.02, 26.67], [-1.63, 4.75, 28.3], [-3.27, -0.12, 30.02], [-4.95, -0.98, 43.49], [-2.48, 0.46, 43.5], [-2.47, 3.31, 43.5], [-4.95, 1.88, 43.5], [-1.65, 4.74, 41.34], [-4.13, 3.32, 41.32], [-4.13, 0.45, 41.32], [-1.64, 1.89, 41.32], [-3.3, 1.88, 39.06], [-0.83, 3.31, 39.06], [-0.83, 0.46, 39.06], [-3.3, -0.97, 39.06], [-4.95, -0.97, 36.82], [-2.47, 0.46, 36.81], [-2.47, 3.32, 36.81], [-4.95, 1.89, 36.81], [-1.65, 4.75, 34.57], [-4.08, 3.3, 34.54], [-4.12, 0.51, 34.54], [-1.68, 1.87, 34.54], [-3.29, 1.9, 32.34], [-0.83, 3.28, 32.38], [-0.77, 0.48, 32.38], [-3.33, -0.93, 32.38]], "largest_force_eV_per_A": 0.02}, "notes_on_the_results": {"warnings": ["The joined cell has rearranged, moving an atom of Se in WSe₂ by 2.0 Å, and another search could end elsewhere.", "Alone, the slab of WSe₂ has rearranged, moving an atom of Se by 1.9 Å, much as in the joined cell. Its bare levels are that slab's, and the work is measured against it."]}, "run_times": ["structure search with the learned potential PET-MAD and D3 (60 atoms): 106 s on 16 vCPUs (AMD EPYC).", "r²SCAN+rVV10 potentials and edges of a bulk crystal in our DFT code (6 atoms): 6 s on 16 vCPUs (AMD EPYC).", "HSE06 band edges of a bulk crystal in our DFT code (6 atoms): 15 s on 16 vCPUs (AMD EPYC).", "r²SCAN+rVV10 relaxation of a slab in our DFT code, 3 runs (24 to 60 atoms): 58 to 264 s each on 16 vCPUs (AMD EPYC, Intel Xeon).", "r²SCAN+rVV10 single point of a slab in our DFT code, 3 runs (24 to 60 atoms): 29 to 282 s each on 16 vCPUs (AMD EPYC)."]}